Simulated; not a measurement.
{"subject": "Diffusion of P along the coincidence interface of Ir(111) with O-terminated α-quartz SiO2(0001)", "series": ["Solutes and the host's own atoms diffusing along the coincidence interface of Ir(111) with O-terminated α-quartz SiO2(0001), in which the moving element changes", "Diffusion of P along interfaces of Ir (fcc), in which the liner or cap changes"], "method": "Plane-wave PAW r²SCAN, at a cutoff of 570 eV, with no spin–orbit coupling, zero-point energy, tunnelling or entropy. The periodic cell has 146 sites and one defect, 9.8 Å from its images. Its size is fixed, as are the atoms at its second interface, 12.7 Å away through the Ir and 11.2 Å on the other side. The perfect crystal's cell has 108 sites, and meshes that are about as dense. A learned potential proposed the defect's forms and the hops between them, some of several atoms at once, from 4.5 Å into the Ir, where heights are negative, to 1.0 Å beyond the interface. The guest wasn't tried on the sites of the SiO2 or inside that, where it may lie lower. An optimiser of ours then relaxed on r²SCAN's forces the forms that might be lowest, and the forms and saddles of the lowest routes, aiming at 0.03 eV/Å, on 6 k-points and with a Gaussian smearing of 0.25 eV. Those runs had no spin. It passed by those of the host's hops that the potential, corrected by the case's DFT results, put about 0.3 eV or more under their route's top. Hops in which atoms pass from site to site in a ring round the cell were left out. Each relaxed hop was traced from end to end, in steps that move no atom by more than about 1 Å, so a short one may have no points but its ends and its top. No frequencies were calculated. Each energy is a single point on 31 k-points, with a search for lower electronic states, extrapolated from a smearing of 0.15 eV. There the program solves a few k-points and interpolates to the rest, and the search's trials take a coarser mesh. The other methods are such single points on r²SCAN's deciding structures, on 31 k-points, scaled to their own volume of Ir: PBEsol (510 eV, lengths × 0.9959) and RPBE (510 eV, lengths × 1.011). Lengths, charges and moments are r²SCAN's. A route is a chain of hops that carries P on without end, at least partly along the named direction, and its migration barrier is its highest point over that defect's lowest form. A guest and its vacancy or extra atom travel together, within about half the cell's width, so routes on which they part are left out. Each activation energy counts from the lowest state in its own cell, so where the interface binds the mover it can have a higher one than the crystal and still carry more. An activation energy adds the cost of forming that defect from the lowest state of P in the same cell, with the host's atoms taken from or given to the perfect crystal.", "known_errors": "In random cases without a gap, a second search, twice as hard and on another potential, changed the easiest direction's value by 0.03 eV on average (2% of the mean value), and by over 0.1 eV in 4 of 32, and the other direction's by 0.02 eV on average (1% of the mean value), and by over 0.1 eV in 3 of 32. In tests, mostly of metals' grain boundaries, a new search in a cell of about twice the area changed the easiest direction's value by 0.15 eV on average (8% of the mean value), and by over 0.1 eV in 7 of 12, and the other direction's by 0.13 eV on average (6% of the mean value), and by over 0.1 eV in 3 of 11. One ordered boundary or interface at 0 K isn't a real one, which is more disordered and has many routes.", "lab_check": "This sort missed its lab check, of activation energies along wires' interfaces. Differences between liners or caps were off by 0.39 eV, or 128% of their measured size. Real liners and caps are often amorphous, and ours are crystals.", "clean_interface": {"method": "r²SCAN", "surface_cells_of_wire_and_partner": [13, 4], "angle_between_their_shortest_lattice_vectors_deg": 13.9, "wire_strain_percent": 0, "partner_principal_strains_percent": [-0.4, -0.4], "wire_thickness_A": 12.7, "partner_thickness_A": 11.1, "wire_atoms_in_a_full_layer": 13, "wire_atoms_added_at_the_interface": 0, "wires_outer_layers": [{"atoms": 13, "spacing_from_the_partners_first_layer_A": 1.86}], "pairs_across_the_interface": {"Ir-O": {"shortest_A": 1.94, "within_2.48_A": {"pairs_per_nm2": 14.4, "mean_A": 2.1}}, "Ir-Si": {"shortest_A": 3.01, "within_3.02_A": {"pairs_per_nm2": 1.2, "mean_A": 3.01}}}, "work_of_parting_one_layer_within_the_wire_J_m2": 5.17, "partner": "Every layer of it has distorted, by 0.25 to 0.74 Å.", "found_by": "learned potentials' searches over translations and the number of the wire's atoms, with the lowest forms relaxed in r²SCAN. The orientation and termination were chosen, and the interface was kept sharp."}, "doubts": ["Some of these results are doubtful; see the notes after them."], "in_the_perfect_crystal": [{"defect": "P on a site", "searched": {"PET-MAD": {"starts": 5, "forms": 1}, "r²SCAN": {"forms": 1}}, "forms": [{"form": "A", "P": {"neighbours_A": {"Ir": [2.43, 2.43, 2.43, 2.44]}, "next_atom_beyond_those_A": 2.73, "Voronoi_volume_A3": 14.0, "from_the_nearest_Ir_site_A": 0.44, "Bader_charge_e": 0.17}, "over_the_lowest_form_eV": {"r²SCAN": 0.0}}], "lowest_form_over_the_lowest_state_of_P_here_eV": {"r²SCAN": 0.0, "PBEsol": 0.0, "RPBE": 0.0}}, {"defect": "P in place of Ir, with one Ir vacancy", "searched": {"PET-MAD": {"starts": 20, "forms": 5, "paths": 14}, "r²SCAN": {"forms": 1, "paths": 1}}, "forms": [{"form": "A", "P": {"neighbours_A": {"Ir": [2.29, 2.29, 2.29, 2.29]}, "next_atom_beyond_those_A": 3.05, "Voronoi_volume_A3": 16.6, "from_the_nearest_Ir_site_A": 1.36, "Bader_charge_e": 0.39}, "emptiest_Ir_site_before_it_was_emptied": {"neighbours_A": {"Ir": [2.72, 2.72, 2.72, 2.72, 2.72, 2.72, 2.72, 2.72, 2.72, 2.72, 2.72, 2.72]}, "next_atom_beyond_those_A": 3.84, "Voronoi_volume_A3": 14.2}, "nearest_atom_to_that_site_now_A": 1.36, "P_to_that_A": 1.36, "over_the_lowest_form_eV": {"r²SCAN": 0.0}}], "lowest_form_over_the_lowest_state_of_P_here_eV": {"r²SCAN": 0.58, "PBEsol": 1.0, "RPBE": 0.66}, "main_hops": [{"hop": 1, "between_forms": ["A", "A"], "atoms_that_move_A": [["Ir", 2.6], ["P", 1.36]], "P_at_the_top": {"neighbours_A": {"Ir": [2.22, 2.35, 2.35, 2.35, 2.35]}, "next_atom_beyond_those_A": 2.78, "Voronoi_volume_A3": 12.6, "Bader_charge_e": 0.3}, "top_over_its_two_ends_eV": {"r²SCAN": [1.55, 1.55]}, "top_over_the_lowest_form_eV": {"r²SCAN": 1.55}}], "lowest_route_in_any_direction": {"hops_in_a_repeat": 2, "repeat_A": 2.72, "highest_hop": 1, "migration_barrier_eV": {"r²SCAN": 1.55, "PBEsol": 1.59, "RPBE": 1.4}}}, {"defect": "P as an interstitial, or on a site beside an interstitial Ir atom", "not_calculated": "The learned potential put this defect's forms, and any routes that it found, over 1 eV above another's."}], "at_the_interface": [{"defect": "P on a site", "searched": {"PET-MAD": {"starts": 42, "forms": 29}, "r²SCAN": {"forms": 3}}, "forms": [{"form": "A", "P": {"height_A": 0.62, "neighbours_A": {"O": [1.55, 1.56]}, "next_atom_beyond_those_A": 2.15, "Voronoi_volume_A3": 11.1, "from_the_nearest_Ir_site_A": 2.04, "Bader_charge_e": 2.09}, "host_atoms_well_off_their_sites": 2, "over_the_lowest_form_eV": {"r²SCAN": 0.0}}]}, {"defect": "P in place of Ir, with one Ir vacancy", "not_calculated": "The learned potential put this defect's forms, and any routes that it found, over 1 eV above another's."}, {"defect": "P as an interstitial, or on a site beside an interstitial Ir atom", "searched": {"PET-MAD": {"starts": 315, "forms": 139, "paths": 89}, "r²SCAN": {"forms": 4, "paths": 3, "further_tops_looked_at": 1}}, "forms": [{"form": "A", "P": {"height_A": 0.78, "neighbours_A": {"O": [1.59, 1.59]}, "next_atom_beyond_those_A": 2.19, "Voronoi_volume_A3": 10.1, "from_the_nearest_Ir_site_A": 2.06, "Bader_charge_e": 1.98}, "host_atoms_well_off_their_sites": 3, "over_the_lowest_form_eV": {"r²SCAN": 0.0}}, {"form": "B", "P": {"height_A": 0.75, "neighbours_A": {"O": [1.54, 1.63]}, "next_atom_beyond_those_A": 2.19, "Voronoi_volume_A3": 10.4, "from_the_nearest_Ir_site_A": 2.06, "Bader_charge_e": 1.98}, "host_atoms_well_off_their_sites": 1, "over_the_lowest_form_eV": {"r²SCAN": 1.29}}], "lowest_form_over_the_lowest_state_of_P_here_eV": {"r²SCAN": 0.0, "PBEsol": 0.0, "RPBE": 0.0}, "main_hops": [{"hop": 1, "between_forms": ["B", "A"], "atoms_that_move_A": [["P", 2.96], ["O", 1.16], ["O", 1.03], ["O", 0.88], ["O", 0.81]], "P_at_the_top": {"height_A": 0.81, "neighbours_A": {"O": [1.56, 1.56]}, "next_atom_beyond_those_A": 2.25, "Voronoi_volume_A3": 10.7, "Bader_charge_e": 2.03}, "top_over_its_two_ends_eV": {"r²SCAN": [0.34]}}], "lowest_route_along_[-101]": {"hops_in_a_repeat": 4, "repeat_A": {"[-101]": 9.52, "[1-21]": 2.35}, "highest_hop": 1}, "lowest_route_along_[1-21]": {"hops_in_a_repeat": 4, "repeat_A": {"[-101]": 9.52, "[1-21]": 2.35}, "highest_hop": 1}}], "result": {"in the perfect crystal": {"carried_in_r²SCAN_by": "P in place of Ir, with one Ir vacancy", "activation_energy_eV": {"r²SCAN": 2.13, "PBEsol": 2.59, "RPBE": 2.06}}, "along [-101]": {"carried_in_r²SCAN_by": "P as an interstitial, or on a site beside an interstitial Ir atom"}, "along [1-21]": {"carried_in_r²SCAN_by": "P as an interstitial, or on a site beside an interstitial Ir atom"}, "segregation_energy_eV_negative_if_bound": {"r²SCAN": -3.92, "PBEsol": -3.46, "RPBE": -3.41}, "easiest_top_over_the_lowest_state_in_the_perfect_crystal_eV": {"r²SCAN": -2.28, "PBEsol": -1.96, "RPBE": -1.84}, "with_the_segregation_energy_counted": {"about": "That difference plus the segregation energy is the change in the activation energy of the flux of P, while it's dilute and in equilibrium with the perfect crystal. A strongly bound one soon fills its sites, and then gains less.", "easiest_direction_less_the_perfect_crystal_eV": {"r²SCAN": -4.41, "PBEsol": -4.55, "RPBE": -3.89}, "agreement": "The methods agree on the sign. In r²SCAN, PBEsol and RPBE that flux has a lower activation energy along the interface. They span 0.66 eV, or 15% of the largest."}, "log10_rates": {"about": "The common logarithm of (kT/h) exp(−E/kT), per second, with that activation energy as E. The prefactor is assumed, and entropies and correlation are left out, so it may be off by a few powers of ten.", "at_100_C": {"easiest direction": {"r²SCAN": -9.1, "PBEsol": -7.4, "RPBE": -8.3, "spread": 1.7}, "perfect crystal": {"r²SCAN": -15.9, "PBEsol": -22.1, "RPBE": -14.9, "spread": 7.2}}, "at_400_C": {"easiest direction": {"r²SCAN": 0.9, "PBEsol": 1.9, "RPBE": 1.4, "spread": 1.0}, "perfect crystal": {"r²SCAN": -2.8, "PBEsol": -6.2, "RPBE": -2.3, "spread": 3.9}}}}, "structures": {"of": "P as an interstitial, or on a site beside an interstitial Ir atom, at the interface, relaxed in r²SCAN", "cell_A": [[9.5154, 2.3545, 0.0], [-6.7967, 7.0634, 0.0], [0.8996, 0.0481, 23.8872]], "interface_at_z_A": 11.94, "symbols": "Si Si Si Si O O O O O O O O Ir Ir Ir Ir Ir Ir Ir Ir Ir Ir Ir Ir Ir O O O O O O O O Si Si Si Si O O O O O O O O Si Si Si Si O O O O O O O O Si Si Si Si O O O O O O O O Si Si Si Si O O O O O O O O Ir Ir Ir Ir Ir Ir Ir Ir Ir Ir Ir Ir Ir Ir Ir Ir Ir Ir Ir Ir Ir Ir Ir Ir Ir Ir Ir Ir Ir Ir Ir Ir Ir Ir Ir Ir Ir Ir Ir Ir Ir Ir Ir Ir Ir Ir Ir Ir Ir Ir Ir Ir Ir Ir Ir Ir Ir Ir Ir Ir Ir Ir Ir Ir Ir P", "lowest_form_A": [[6.92, 3.02, 21.11], [3.66, 5.94, 20.97], [1.98, 1.24, 21.06], [-1.11, 5.53, 21.12], [6.95, 1.86, 22.28], [3.87, 4.54, 21.79], [-5.1, 6.9, 21.82], [-1.07, 4.18, 21.99], [-1.36, 6.79, 22.16], [1.69, 2.42, 22.22], [2.85, 6.95, 21.95], [6.92, 4.42, 21.89], [-5.23, 6.78, 23.82], [-0.68, 2.0, 0.01], [-2.09, 4.31, 0.05], [-2.53, 6.75, 23.87], [1.99, 2.03, 0.01], [0.62, 4.4, 0.06], [-0.79, 6.67, 0.04], [4.71, 2.02, 0.02], [4.2, 4.46, 23.78], [2.86, 6.81, 23.87], [7.37, 2.01, 0.01], [6.94, 4.45, 23.86], [4.71, 6.74, 0.04], [-2.25, 7.75, 13.07], [1.87, 5.09, 12.97], [0.4, 0.08, 12.6], [6.13, 5.02, 13.71], [0.66, 7.44, 13.0], [4.14, 3.35, 13.55], [5.66, 7.6, 12.92], [-0.33, 2.6, 12.89], [0.92, 6.08, 13.82], [4.7, 1.86, 14.13], [5.65, 6.59, 14.15], [0.13, 1.28, 13.72], [6.18, 2.36, 14.52], [1.65, 6.46, 15.23], [1.56, 1.58, 14.38], [-2.88, 4.85, 15.24], [-0.46, 5.3, 14.24], [3.89, 1.54, 15.48], [4.19, 6.31, 14.73], [8.63, 3.1, 14.87], [7.21, 2.89, 15.64], [3.08, 6.09, 15.87], [2.32, 1.27, 15.76], [-1.33, 5.2, 15.59], [7.11, 1.76, 16.77], [3.05, 4.58, 16.43], [-4.78, 6.83, 16.24], [-0.95, 3.96, 16.56], [-1.17, 6.59, 16.4], [1.83, 2.28, 16.91], [3.43, 7.08, 17.08], [6.84, 4.29, 16.36], [-0.46, 7.59, 17.45], [2.46, 3.6, 17.58], [4.0, 8.51, 17.51], [7.52, 5.36, 17.38], [-1.64, 8.07, 18.45], [1.26, 4.29, 18.4], [2.78, 9.42, 17.99], [6.35, 6.18, 18.13], [0.72, 6.84, 18.24], [3.67, 3.18, 18.55], [-4.46, 6.01, 18.73], [-1.14, 2.28, 18.52], [1.26, 5.69, 19.2], [4.46, 2.09, 19.42], [-3.55, 4.82, 19.35], [9.17, 3.4, 19.14], [5.63, 2.87, 20.19], [2.81, 5.9, 19.61], [0.99, 1.59, 19.85], [-2.21, 5.48, 19.95], [0.36, 5.7, 20.51], [3.48, 1.37, 20.49], [5.14, 6.45, 20.53], [8.23, 2.69, 20.24], [-4.83, 5.97, 2.13], [0.61, 1.24, 2.19], [-0.74, 3.6, 2.2], [-2.13, 5.94, 2.2], [3.32, 1.26, 2.13], [1.99, 3.61, 2.18], [0.61, 5.97, 2.12], [-0.76, 8.31, 2.22], [4.67, 3.61, 2.11], [3.32, 5.96, 2.14], [1.98, 8.32, 2.11], [7.41, 3.61, 2.12], [6.03, 5.94, 2.17], [-3.49, 5.18, 4.38], [-4.85, 7.51, 4.37], [0.6, 2.81, 4.4], [-0.77, 5.17, 4.38], [-2.12, 7.52, 4.4], [3.31, 2.8, 4.36], [1.96, 5.17, 4.37], [0.59, 7.52, 4.36], [6.03, 2.81, 4.38], [4.66, 5.16, 4.38], [3.3, 7.51, 4.38], [8.75, 2.81, 4.36], [-2.13, 2.81, 4.35], [-2.14, 4.38, 6.59], [-3.5, 6.74, 6.62], [1.94, 2.03, 6.61], [0.58, 4.38, 6.61], [-0.79, 6.74, 6.58], [4.65, 2.04, 6.59], [3.3, 4.39, 6.59], [1.92, 6.75, 6.58], [7.36, 2.04, 6.6], [6.0, 4.39, 6.57], [4.66, 6.74, 6.6], [-6.22, 6.74, 6.58], [-0.78, 2.03, 6.6], [-0.8, 3.62, 8.78], [-2.17, 5.98, 8.85], [3.27, 1.24, 8.86], [1.9, 3.6, 8.84], [0.55, 5.97, 8.82], [-0.81, 8.3, 8.86], [4.64, 3.59, 8.76], [3.23, 5.96, 8.79], [1.88, 8.3, 8.78], [7.36, 3.6, 8.79], [6.01, 5.96, 8.79], [-4.88, 5.95, 8.79], [0.56, 1.25, 8.77], [0.5, 2.84, 11.0], [-0.85, 5.17, 10.94], [-2.17, 7.58, 11.07], [3.24, 2.81, 10.95], [1.9, 5.16, 11.0], [0.54, 7.53, 11.03], [6.02, 2.86, 11.02], [4.58, 5.2, 10.92], [3.26, 7.49, 10.9], [8.71, 2.79, 10.91], [-2.14, 2.85, 10.93], [-3.56, 5.18, 10.98], [1.86, 0.49, 10.97], [5.26, 4.14, 12.72]], "top_of_the_easiest_route_A": [[6.92, 3.02, 21.11], [3.66, 5.94, 20.97], [1.98, 1.24, 21.06], [-1.11, 5.53, 21.12], [6.95, 1.86, 22.28], [3.87, 4.54, 21.79], [-5.1, 6.9, 21.82], [-1.07, 4.18, 21.99], [-1.36, 6.79, 22.16], [1.69, 2.42, 22.22], [2.85, 6.95, 21.95], [6.92, 4.42, 21.89], [-5.23, 6.78, 23.82], [-0.68, 2.0, 0.01], [-2.09, 4.31, 0.05], [-2.53, 6.75, 23.87], [1.99, 2.03, 0.01], [0.62, 4.4, 0.06], [-0.79, 6.67, 0.04], [4.71, 2.02, 0.02], [4.2, 4.46, 23.78], [2.86, 6.81, 23.87], [7.37, 2.01, 0.01], [6.94, 4.45, 23.86], [4.71, 6.74, 0.04], [-2.2, 7.91, 13.02], [1.71, 4.54, 13.8], [-0.34, 0.1, 12.86], [5.83, 5.35, 12.91], [0.91, 7.15, 12.98], [3.79, 3.45, 13.78], [4.89, 7.79, 12.7], [-0.32, 2.72, 12.99], [0.86, 5.97, 14.05], [4.62, 2.04, 14.08], [5.35, 6.64, 13.8], [-0.08, 1.35, 13.84], [6.09, 2.64, 14.37], [1.57, 6.47, 15.41], [1.46, 1.4, 14.36], [-3.08, 4.94, 14.8], [-0.62, 5.4, 14.26], [3.87, 1.52, 15.42], [4.05, 6.21, 14.65], [8.49, 3.39, 15.14], [7.02, 2.95, 15.66], [3.07, 6.1, 15.92], [2.3, 1.26, 15.72], [-1.63, 5.19, 15.49], [6.9, 1.64, 16.57], [3.09, 4.61, 16.51], [-4.7, 6.85, 16.32], [-1.31, 3.87, 16.36], [-1.43, 6.45, 16.48], [1.8, 2.33, 16.82], [3.5, 7.11, 17.07], [6.51, 4.2, 16.55], [-0.59, 7.5, 17.4], [2.44, 3.59, 17.59], [4.01, 8.54, 17.55], [7.34, 5.32, 17.39], [-1.68, 8.05, 18.46], [1.22, 4.29, 18.39], [2.74, 9.44, 17.98], [6.27, 6.21, 18.18], [0.65, 6.82, 18.18], [3.61, 3.14, 18.58], [-4.51, 6.05, 18.81], [-1.16, 2.31, 18.45], [1.24, 5.71, 19.17], [4.45, 2.07, 19.44], [-3.59, 4.86, 19.4], [9.16, 3.44, 19.12], [5.63, 2.86, 20.19], [2.79, 5.92, 19.6], [0.99, 1.6, 19.84], [-2.22, 5.49, 19.96], [0.35, 5.72, 20.49], [3.49, 1.36, 20.52], [5.14, 6.47, 20.59], [8.23, 2.74, 20.22], [-4.81, 5.96, 2.13], [0.63, 1.23, 2.19], [-0.73, 3.59, 2.19], [-2.1, 5.93, 2.2], [3.34, 1.25, 2.13], [2.01, 3.61, 2.18], [0.63, 5.97, 2.12], [-0.73, 8.3, 2.22], [4.69, 3.61, 2.12], [3.33, 5.96, 2.15], [1.99, 8.32, 2.11], [7.43, 3.61, 2.11], [6.05, 5.94, 2.17], [-3.45, 5.17, 4.39], [-4.82, 7.51, 4.37], [0.63, 2.8, 4.39], [-0.73, 5.15, 4.38], [-2.08, 7.52, 4.4], [3.35, 2.8, 4.36], [1.99, 5.16, 4.37], [0.64, 7.51, 4.37], [6.07, 2.8, 4.38], [4.7, 5.15, 4.38], [3.34, 7.51, 4.39], [8.79, 2.81, 4.37], [-2.1, 2.8, 4.36], [-2.08, 4.36, 6.61], [-3.44, 6.72, 6.59], [1.99, 2.02, 6.6], [0.63, 4.38, 6.61], [-0.73, 6.75, 6.58], [4.7, 2.02, 6.6], [3.36, 4.38, 6.6], [1.98, 6.73, 6.6], [7.42, 2.03, 6.61], [6.06, 4.38, 6.58], [4.72, 6.72, 6.6], [-6.17, 6.72, 6.6], [-0.73, 2.02, 6.62], [-0.72, 3.58, 8.83], [-2.08, 5.97, 8.84], [3.36, 1.22, 8.76], [1.96, 3.58, 8.8], [0.63, 5.94, 8.79], [-0.71, 8.28, 8.86], [4.72, 3.59, 8.79], [3.39, 5.92, 8.83], [1.99, 8.27, 8.84], [7.45, 3.59, 8.82], [6.08, 5.96, 8.81], [-4.8, 5.95, 8.76], [0.62, 1.24, 8.82], [0.56, 2.81, 11.12], [-0.74, 5.17, 10.95], [-2.08, 7.57, 11.05], [3.32, 2.79, 10.94], [2.02, 5.18, 10.95], [0.65, 7.46, 11.03], [6.09, 2.81, 10.94], [4.79, 5.16, 11.08], [3.41, 7.53, 10.96], [8.8, 2.77, 10.96], [-2.1, 2.85, 10.99], [-3.46, 5.24, 10.96], [2.01, 0.48, 10.9], [2.74, 3.99, 12.75]]}, "notes_on_the_results": {"doubts": ["For P as an interstitial, or on a site beside an interstitial Ir atom, at the interface: the host can rebuild around it into a structure that is 0.34 eV lower in r²SCAN, at the relaxations' settings. That was set aside, so its forms here are only metastable, and a route through rebuilt ones might have a lower top."]}, "run_times": ["search for forms and paths on the learned potential PET-MAD, 14 runs (107 to 147 atoms): 2 to 1,238 s each on 8 vCPUs (AMD EPYC, AMD EPYC 9755, Intel Xeon).", "search for forms and paths on the learned potential PET-MAD, 3 runs (145 to 147 atoms): 17 to 9,441 s each on 16 vCPUs (AMD EPYC, Intel Xeon 6975P-C).", "r²SCAN relaxations of forms, paths and saddles in the DFT code, 13 runs (146 to 147 atoms): 536 to 6,696 s each on 16 vCPUs (AMD EPYC, AMD EPYC 9755, Intel Xeon 6975P-C).", "force constants on the learned potential PET-MAD, from which DFT's optimiser starts (146 atoms): 84 s on 8 vCPUs (AMD EPYC 9755).", "r²SCAN relaxations of forms, paths and saddles in the DFT code (146 atoms): 22 s on one H100.", "r²SCAN single point, with a search for lower electronic states, in the DFT code, 5 runs (108 to 147 atoms): 42 to 52 s each on one H100.", "PBEsol stresses of the perfect crystal, for its lattice, in the DFT code (1 atoms): 5 s on 16 vCPUs (AMD EPYC).", "PBEsol single point, with a search for lower electronic states, in the DFT code, 6 runs (107 to 147 atoms): 23 to 30 s each on one H100.", "RPBE stresses of the perfect crystal, for its lattice, in the DFT code (1 atoms): 5 s on 16 vCPUs (AMD EPYC).", "RPBE single point, with a search for lower electronic states, in the DFT code, 6 runs (107 to 147 atoms): 25 to 29 s each on one H100.", "r²SCAN single point, with a search for lower electronic states, in the DFT code, 2 runs (108 to 146 atoms): 48 to 49 s each on one H200.", "PBEsol single point, with a search for lower electronic states, in the DFT code, 2 runs (108 to 146 atoms): 22 s each on one H200.", "RPBE single point, with a search for lower electronic states, in the DFT code, 2 runs (108 to 146 atoms): 22 to 29 s each on one H200.", "r²SCAN relaxations of forms, paths and saddles in the DFT code, 3 runs (107 to 108 atoms): 422 to 1,919 s each on 8 vCPUs (Intel Xeon).", "r²SCAN single point, with a search for lower electronic states, in the DFT code, 2 runs (107 atoms): 363 to 620 s each on 16 vCPUs (AMD EPYC)."]}